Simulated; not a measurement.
{"formula": "Sr2GeTe2S2", "space_group": "P2_1/m", "property": "effective masses", "method": {"name": "r²SCAN+rVV10 without spin–orbit coupling or phonons, as the bare bands' conductivity masses, averaged over each edge's carriers at 300 K", "program": "The DFT code and BoltzTraP2 26.3.1", "known_error": "In our tests against HSE06 with spin–orbit coupling, r²SCAN's mean masses were 8% off for the electrons of 12 semiconductors and 13% off for the holes of nine, which were mostly too light."}, "notes": ["A carrier's mass is the harmonic mean over directions.", "The distance to the next band is the least at one k-point, among the states within 0.1 eV of the edge.", "Spin–orbit coupling on its heavy atoms can change the masses markedly.", "Coordinates of k are in the reciprocal axes of the conventional cell.", "The remaining notes are on the crystal's structure and ground state.", "Without spin–orbit coupling, a narrow gap in r²SCAN+rVV10 of a compound of Sb, Te, Hg or Tl can be too wide as well as too narrow."], "structure": {"cell": {"a": 7.213, "b": 6.843, "c": 8.517, "beta": 106.97}, "sites": [["Sr", "2e", 0.2187, 0.25, 0.0581], ["Sr", "2e", 0.19, 0.25, 0.5451], ["Ge", "2e", 0.7713, 0.25, 0.1885], ["Te", "2e", 0.6071, 0.25, 0.417], ["Te", "2e", 0.5932, 0.25, 0.882], ["S", "4f", 0.0176, 0.5025, 0.7599]], "relaxed_in": "r²SCAN+rVV10", "starting_structure": "a guess, made by putting other elements into a known structure and scaling its cell"}, "values": {"electron_mass_mₑ": 0.33, "electron_masses_by_direction_mₑ": {"along c": 0.14, "along b": 0.95, "normal to the bc plane": 1.4}, "electron_density_of_states_mass_mₑ": 0.55, "effective_density_of_conduction_states_at_300_K_per_cm3": 1e+19, "conduction_bottom_at": "zone-boundary point k = (0.5, 0, 0)", "distance_to_the_next_conduction_band_eV": 0.34, "hole_mass_mₑ": 0.54, "hole_masses_by_direction_mₑ": {"along b": 0.29, "at 11° from c": 0.94, "at 11° from the normal to the bc plane": 0.98}, "hole_density_of_states_mass_mₑ": 0.6, "effective_density_of_valence_states_at_300_K_per_cm3": 1.2e+19, "valence_top_at": "Γ", "distance_to_the_next_valence_band_eV": 0.59}, "ground_state": {"method": "r²SCAN+rVV10", "program": "dft", "energy_above_hull_meV_per_atom": 17, "magnetic_order": "none"}, "run_times": {"this_property": ["r²SCAN+rVV10 single point with band energies, 6 runs (14 atoms, 60 k-points): from 13 s (bands at 44 k-points) to 59 s (bands at 320 k-points) on 16 vCPUs, summing to 2.9 min.", "BoltzTraP2, band interpolation and Boltzmann transport (14 atoms, 3 bands, 734 irreducible k-points): 19 s on 4 vCPUs (AMD EPYC).", "Together these used 47 vCPU-minutes."]}}